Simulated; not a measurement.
{"material": "I4/mmm Ca₄As₂O(001) on I4₁/amd HfSiO₄(110)", "family": "junctions of semiconductors and insulators", "design": {"substrate": "HfSiO4", "film": "Ca4As2O", "fit": 1}, "method": "One abrupt interface between two stoichiometric slabs in vacuum, at 0 K, with the film strained to the substrate. Indices are on the axes of each space group's standard setting. Each crystal was relaxed beforehand in r²SCAN+rVV10 in VASP. The learned potential PET-MAD ranked its faces and endings, and with D3 chose the arrangement, and but for magnetic metals and some other magnets set the film's thinning and inner displacements and each slab's far face, which DFT holds as they are. r²SCAN+rVV10 in our DFT code (PAW, 480 eV, dipole correction) relaxed up to 6 Å on each side of the interface, and the same atoms of each slab alone, for up to three pairs of endings. The values are those of the pair with the highest work of separation less the cost of its two cuts, which is the potential's less what the bare slabs gain in DFT. Band edges are those of the unstrained bulk crystals in HSE06, plus any spin–orbit shift from r²SCAN in VASP, lined up by the atoms' potentials in each slab's middle, and followed to the interface along any field there.", "check_against_measurements": {"summary": "The valence offsets were compared with published measurements on 103 pairs, whatever face was measured, and the conduction offsets on 40, many of them derived from measured gaps. They were 0.91 and 0.93 eV off (root mean square). Half of the valence offsets were within 0.38 eV, but 19 missed by over 1 eV, and the worst by 3.9 eV. Sorted afterwards, those with a face that is said to be made neutral by a partly filled plane, or with a warning of a field, did no better than predicting no change, and those with a gap of over 6 eV were about 1.2 eV off. The work and the dipole are unchecked. About a fifth of the library was added after this comparison: most of its magnets, ordered alloys and semimetals, every crystal of over 24 atoms, and those with Pr, Nd or a noble gas.", "properties": {"valence offset": {"bar": "missed, with a mean error in a change of 0.92 eV, against a bar of 0.35 and 1.76 for predicting no change", "least_change_taken_as_resolved": "0.95 eV"}, "conduction offset": {"bar": "missed, with a mean error in a change of 0.70 eV, against a bar of 0.35 and 1.42 for predicting no change", "least_change_taken_as_resolved": "0.95 eV"}}}, "known_limit": "Our DFT code often warns that a k-mesh, which is shifted off Γ, lacks the crystal's symmetry. For 107 bulk crystals with that warning, the HSE06 gaps were within 0.1 eV of VASP's. Its effect on the slabs is untested.", "warnings": ["Nothing tests how far the two crystals would react in time, or whether this interface could be grown. Other faces, endings or oxygen contents can give very different values."], "substrate": {"formula": "HfSiO4", "space_group": "I4_1/amd", "lattice_lengths_A": [6.557, 6.557, 5.963], "face": "(110)", "cells_in_the_ending": 1, "outer_planes_before_relaxing": "O₂, HfSi at 0.9 Å, O₂ at 1.7 Å, O₂ at 2.3 Å", "on_the_relaxed_bare_face": "each element's outermost atom lies at a depth of 0.0 Å for O, 0.8 Å for Si and 1.0 Å for Hf", "hse06_gap_eV": 7.29, "r2scan_rvv10_gap_without_spin_orbit_coupling_eV": 6.06, "spin_orbit_coupling_included": true, "bare_ionisation_energy_eV": 9.47, "bare_electron_affinity_eV": 2.18}, "film": {"formula": "Ca4As2O", "space_group": "I4/mmm", "lattice_lengths_A": [4.53, 4.53, 15.358], "face": "(001)", "cells_in_the_ending": 1, "outer_planes_before_relaxing": "Ca, As at 0.5 Å, Ca₂O at 2.6 Å", "on_the_relaxed_bare_face": "each element's outermost atom lies at a depth of 0.0 Å for Ca, 0.4 Å for As and 2.5 Å for O", "note": "The lattice lengths are the unstrained crystal's, and the bare levels the strained film's.", "hse06_gap_eV": 1.86, "r2scan_rvv10_gap_without_spin_orbit_coupling_eV": 1.55, "spin_orbit_coupling_included": true, "bare_ionisation_energy_eV": 3.95, "bare_electron_affinity_eV": 2.09}, "fit": "4 cells of Ca₄As₂O(001) on 3 of HfSiO₄(110), with [100] along [1-10], in 82.9 Å² and 228 atoms; the film is strained by +2.3% and −1.3% in the plane and +0.0% along its normal", "values": {"valence_offset_eV": 5.38, "conduction_offset_eV": -0.05, "work_of_separation_J_per_m2": 0.54, "shortest_distance_across_A": 2.36, "interface_dipole_eV": -0.14, "alignment": "between types I and II, as the two conduction edges are nearly level"}, "standard_errors": {}, "definitions": {"valence_offset_eV": "The film's valence edge less the substrate's.", "conduction_offset_eV": "The film's conduction edge less the substrate's.", "work_of_separation_J_per_m2": "The energy to part the interface into two relaxed slabs, with the film still strained.", "shortest_distance_across_A": "The shortest distance between an atom of the substrate and one of the film.", "interface_dipole_eV": "How far joining raises the film's levels against the substrate's, from where a common vacuum level puts them."}, "search": ["the learned potential PET-MAD, with D3's dispersion, relaxed 32 placings, and has a work of separation of 0.70 J/m² for this one", "HfSiO₄ ends, before relaxing and in one cell of its face, in O₂, HfSi at 0.9 Å, O₂ at 1.7 Å, O₂ at 2.3 Å", "Ca₄As₂O ends, before relaxing and in one cell of its face, in Ca, As at 0.5 Å, Ca₂O at 2.6 Å"], "other_endings": [], "bonding": "shortest distance across 2.36 Å (Ca–O, the film's atom first); contacts within 1.17 times their covalent radii and 0.7 Å of both atoms' shortest: Ca–O 4.8 per nm² at 2.36–2.51 Å", "structure": {"cell_A": [[-7.8, 5.015, 0.0], [-0.937, -10.03, 0.0], [0.0, 0.0, 56.0]], "symbols": "O O Hf Si O O O O Hf Si O O O O Hf Si O O O O Hf Si O O O O Hf Si O O O O Hf Si O O O O Hf Si O O O O Hf Si O O O O Hf Si O O O O Hf Si O O O O Hf Si O O O O Hf Si O O O O Hf Si O O O O Hf Si O O O O Hf Si O O O O Hf Si O O O O Hf Si O O O O Hf Si O O O O Hf Si O O O O Hf Si O O O O Hf Si O O O O Hf Si O O O O Hf Si O O O O Hf Si O O Ca As Ca Ca O As Ca Ca As Ca Ca O As Ca Ca As Ca Ca O As Ca Ca As Ca Ca O As Ca Ca As Ca Ca O As Ca Ca As Ca Ca O As Ca Ca As Ca Ca O As Ca Ca As Ca Ca O As Ca Ca As Ca Ca O As Ca Ca As Ca Ca O As Ca Ca As Ca Ca O As Ca Ca As Ca Ca O As Ca", "substrate_atoms": 144, "positions_from_the_learned_potential_A": [[-6.86, 1.08, 7.51], [-4.15, -1.09, 7.49], [-0.47, -5.02, 8.55], [-6.66, 2.51, 8.29], [-8.0, 2.21, 9.24], [-3.03, -2.2, 9.26], [-1.91, -4.59, 9.93], [-1.33, -0.42, 9.94], [-1.61, -2.51, 10.76], [-5.51, 0.0, 10.79], [-3.36, -3.65, 11.65], [-7.66, 3.65, 11.64], [-2.62, -1.36, 12.24], [-0.6, -3.65, 12.23], [-6.66, 2.51, 13.1], [-0.47, -5.02, 13.1], [-4.06, -0.44, 13.96], [-6.96, 0.44, 13.96], [-0.31, -2.07, 14.56], [-2.92, -2.95, 14.56], [-5.51, -0.0, 15.42], [-1.61, -2.51, 15.42], [-1.75, -1.14, 16.27], [-1.47, -3.88, 16.27], [-6.52, 1.14, 16.88], [-4.51, -1.14, 16.88], [-0.47, -5.02, 17.74], [-6.66, 2.51, 17.74], [-7.96, 2.07, 18.59], [-3.06, -2.07, 18.59], [-1.92, -4.57, 19.2], [-1.3, -0.44, 19.2], [-1.61, -2.51, 20.05], [-5.51, -0.0, 20.05], [-3.37, -3.67, 20.95], [-7.67, 3.67, 20.95], [-2.61, -1.37, 21.53], [-0.61, -3.64, 21.55], [-6.65, 2.51, 22.36], [-0.5, -5.01, 22.39], [-4.05, -0.45, 23.21], [-6.99, 0.43, 23.26], [-0.27, -2.17, 23.9], [-2.94, -2.86, 23.87], [-3.23, -5.03, 24.69], [-1.63, -2.48, 24.79], [-1.48, -1.09, 25.65], [-1.84, -3.81, 25.74], [-2.28, -8.95, 7.51], [-6.44, 3.93, 7.49], [-2.76, -0.0, 8.55], [-2.08, -7.52, 8.29], [-3.43, -7.82, 9.24], [-5.32, 2.81, 9.26], [-4.19, 0.43, 9.93], [-4.55, -5.44, 9.94], [-4.84, -7.52, 10.76], [-0.94, -10.03, 10.79], [-5.64, 1.36, 11.65], [-3.09, -6.38, 11.64], [-5.84, -6.38, 12.24], [-2.89, 1.36, 12.23], [-2.08, -7.52, 13.1], [-2.76, -0.0, 13.1], [-7.28, -5.46, 13.96], [-1.45, 0.44, 13.96], [-3.53, -7.08, 14.56], [-5.2, 2.07, 14.56], [-0.0, 0.0, 15.42], [-4.84, -7.52, 15.42], [-4.98, -6.15, 16.27], [-3.76, 1.14, 16.27], [-1.94, -8.89, 16.88], [-6.8, 3.88, 16.88], [-2.76, 0.0, 17.74], [-2.08, -7.52, 17.74], [-3.38, -7.96, 18.59], [-5.35, 2.95, 18.59], [-4.21, 0.44, 19.2], [-4.53, -5.46, 19.2], [-4.84, -7.52, 20.05], [-0.0, 0.0, 20.05], [-5.64, 1.35, 20.95], [-3.09, -6.36, 20.96], [-5.86, -6.37, 21.55], [-2.88, 1.37, 21.55], [-2.07, -7.51, 22.39], [-2.74, -0.01, 22.35], [-7.28, -5.43, 23.3], [-1.45, 0.43, 23.26], [-3.5, -7.19, 23.93], [-5.23, 2.18, 23.88], [-5.49, -0.01, 24.53], [-3.9, 2.45, 24.84], [-4.64, -6.22, 25.76], [-4.11, 1.03, 25.63], [-4.57, -3.94, 7.51], [-1.86, -6.1, 7.49], [-5.98, -5.02, 8.55], [-4.37, -2.51, 8.29], [-5.72, -2.8, 9.24], [-0.75, -7.22, 9.26], [-7.42, -4.59, 9.93], [-6.84, -0.42, 9.94], [-7.13, -2.51, 10.76], [-3.23, -5.01, 10.79], [-1.07, -8.67, 11.65], [-5.38, -1.36, 11.64], [-8.13, -1.36, 12.24], [-6.12, -3.65, 12.23], [-4.37, -2.51, 13.1], [-5.98, -5.02, 13.1], [-1.77, -5.46, 13.96], [-4.68, -4.57, 13.96], [-5.82, -2.07, 14.56], [-8.43, -2.95, 14.56], [-3.22, -5.02, 15.42], [-7.12, -2.51, 15.42], [-7.26, -1.14, 16.27], [-6.99, -3.88, 16.27], [-4.23, -3.88, 16.88], [-2.22, -6.15, 16.88], [-5.98, -5.02, 17.74], [-4.37, -2.51, 17.74], [-5.67, -2.95, 18.59], [-0.78, -7.08, 18.59], [-7.43, -4.57, 19.2], [-6.82, -0.44, 19.2], [-7.12, -2.51, 20.05], [-3.22, -5.02, 20.05], [-1.07, -8.68, 20.96], [-5.39, -1.35, 20.96], [-8.16, -1.35, 21.55], [-6.1, -3.66, 21.57], [-4.38, -2.53, 22.37], [-5.97, -5.02, 22.41], [-1.78, -5.42, 23.31], [-4.68, -4.62, 23.32], [-5.8, -2.21, 23.96], [-8.44, -2.8, 23.94], [-0.02, -0.02, 24.61], [-7.13, -2.48, 24.93], [-6.82, -1.07, 25.77], [-7.47, -3.87, 25.81], [-5.93, -0.32, 48.51], [-1.29, -5.98, 48.11], [-7.14, -2.21, 45.99], [-7.88, 0.92, 46.01], [-5.93, -0.33, 46.05], [-1.29, -5.97, 43.91], [-5.93, -0.33, 43.38], [-1.29, -5.97, 40.96], [-5.93, -0.33, 40.43], [-7.88, 0.92, 38.33], [-7.14, -2.21, 38.33], [-1.29, -5.97, 38.33], [-4.45, -6.6, 36.23], [-1.29, -5.97, 35.7], [-5.93, -0.33, 33.29], [-1.29, -5.97, 32.75], [-7.14, -2.21, 30.72], [-7.9, 0.94, 30.63], [-5.96, -0.33, 30.61], [-1.34, -6.03, 28.54], [-4.51, -6.62, 28.07], [-2.03, -2.83, 48.51], [-5.19, -3.47, 48.11], [-3.24, -4.72, 45.99], [-3.98, -1.59, 46.01], [-2.03, -2.84, 46.05], [-5.19, -3.47, 43.91], [-2.03, -2.84, 43.38], [-5.19, -3.47, 40.96], [-2.03, -2.84, 40.43], [-3.98, -1.58, 38.33], [-3.24, -4.72, 38.33], [-5.19, -3.46, 38.33], [-8.35, -4.09, 36.23], [-5.19, -3.46, 35.7], [-2.03, -2.84, 33.29], [-5.19, -3.47, 32.75], [-3.22, -4.71, 30.6], [-3.97, -1.6, 30.62], [-2.02, -2.84, 30.78], [-5.08, -3.47, 28.48], [-8.21, -4.04, 28.11], [-8.35, -4.09, 48.51], [-2.77, 0.29, 48.11], [-0.82, -0.96, 45.99], [-2.5, -7.86, 46.01], [-8.35, -4.09, 46.05], [-2.77, 0.29, 43.91], [-8.35, -4.09, 43.38], [-2.77, 0.3, 40.96], [-8.34, -4.09, 40.43], [-2.5, -7.85, 38.33], [-0.82, -0.96, 38.33], [-2.77, 0.3, 38.33], [-5.93, -0.33, 36.23], [-2.77, 0.3, 35.7], [-8.35, -4.09, 33.29], [-2.77, 0.3, 32.75], [-0.82, -0.95, 30.65], [-2.5, -7.85, 30.65], [-8.31, -4.1, 30.68], [-2.75, 0.3, 28.7], [-6.1, -0.44, 28.07], [-4.45, -6.59, 48.51], [-6.67, 2.8, 48.11], [-4.72, 1.55, 45.99], [-6.4, -5.35, 46.01], [-4.45, -6.6, 46.05], [-6.67, 2.8, 43.91], [-4.45, -6.6, 43.38], [-6.67, 2.8, 40.96], [-4.44, -6.6, 40.43], [-6.4, -5.35, 38.33], [-4.72, 1.55, 38.33], [-6.67, 2.8, 38.33], [-2.03, -2.84, 36.23], [-6.67, 2.8, 35.7], [-4.45, -6.6, 33.29], [-6.67, 2.8, 32.75], [-4.72, 1.54, 30.62], [-6.38, -5.35, 30.66], [-4.46, -6.6, 30.69], [-6.71, 2.84, 28.42], [-1.96, -2.73, 27.91]], "relaxed_positions_A": [[-6.86, 1.08, 7.51], [-4.15, -1.09, 7.49], [-0.47, -5.02, 8.55], [-6.66, 2.51, 8.29], [-8.0, 2.21, 9.24], [-3.03, -2.2, 9.26], [-1.91, -4.59, 9.93], [-1.33, -0.42, 9.94], [-1.61, -2.51, 10.76], [-5.51, 0.0, 10.79], [-3.36, -3.65, 11.65], [-7.66, 3.65, 11.64], [-2.62, -1.36, 12.24], [-0.6, -3.65, 12.23], [-6.66, 2.51, 13.1], [-0.47, -5.02, 13.1], [-4.06, -0.44, 13.96], [-6.96, 0.44, 13.96], [-0.31, -2.07, 14.56], [-2.92, -2.95, 14.56], [-5.51, 0.0, 15.42], [-1.61, -2.51, 15.42], [-1.75, -1.14, 16.27], [-1.47, -3.88, 16.27], [-6.52, 1.14, 16.88], [-4.51, -1.14, 16.88], [-0.47, -5.02, 17.74], [-6.66, 2.51, 17.74], [-7.96, 2.07, 18.59], [-3.06, -2.07, 18.59], [-1.92, -4.57, 19.2], [-1.3, -0.44, 19.2], [-1.61, -2.51, 20.05], [-5.51, 0.0, 20.05], [-3.37, -3.65, 20.92], [-7.66, 3.65, 20.91], [-2.6, -1.37, 21.49], [-0.62, -3.65, 21.51], [-6.65, 2.51, 22.37], [-0.49, -5.01, 22.37], [-4.07, -0.47, 23.17], [-6.96, 0.44, 23.2], [-0.28, -2.17, 23.85], [-2.94, -2.88, 23.82], [-3.22, -5.02, 24.71], [-1.63, -2.48, 24.75], [-1.55, -1.07, 25.54], [-1.79, -3.81, 25.68], [-2.28, -8.95, 7.51], [-6.44, 3.93, 7.49], [-2.76, -0.0, 8.55], [-2.08, -7.52, 8.29], [-3.43, -7.82, 9.24], [-5.32, 2.81, 9.26], [-4.19, 0.43, 9.93], [-4.55, -5.44, 9.94], [-4.84, -7.52, 10.76], [-0.94, -10.03, 10.79], [-5.64, 1.36, 11.65], [-3.09, -6.38, 11.64], [-5.84, -6.38, 12.24], [-2.89, 1.36, 12.23], [-2.08, -7.52, 13.1], [-2.76, 0.0, 13.1], [-7.28, -5.46, 13.96], [-1.45, 0.44, 13.96], [-3.53, -7.08, 14.56], [-5.2, 2.07, 14.56], [0.0, 0.0, 15.42], [-4.84, -7.52, 15.42], [-4.98, -6.15, 16.27], [-3.76, 1.14, 16.27], [-1.94, -8.89, 16.88], [-6.8, 3.88, 16.88], [-2.76, 0.0, 17.74], [-2.08, -7.52, 17.74], [-3.38, -7.96, 18.59], [-5.35, 2.95, 18.59], [-4.21, 0.44, 19.2], [-4.53, -5.46, 19.2], [-4.84, -7.52, 20.05], [0.0, 0.0, 20.05], [-5.65, 1.37, 20.91], [-3.09, -6.38, 20.93], [-5.85, -6.37, 21.51], [-2.9, 1.37, 21.5], [-2.07, -7.51, 22.4], [-2.74, -0.0, 22.34], [-7.3, -5.43, 23.25], [-1.43, 0.44, 23.19], [-3.5, -7.18, 23.88], [-5.22, 2.18, 23.84], [-5.48, 0.0, 24.54], [-3.89, 2.46, 24.8], [-4.67, -6.21, 25.7], [-4.06, 1.02, 25.55], [-4.57, -3.94, 7.51], [-1.86, -6.1, 7.49], [-5.98, -5.02, 8.55], [-4.37, -2.51, 8.29], [-5.72, -2.8, 9.24], [-0.75, -7.22, 9.26], [-7.42, -4.59, 9.93], [-6.84, -0.42, 9.94], [-7.13, -2.51, 10.76], [-3.23, -5.01, 10.79], [-1.07, -8.67, 11.65], [-5.38, -1.36, 11.64], [-8.13, -1.36, 12.24], [-6.12, -3.65, 12.23], [-4.37, -2.51, 13.1], [-5.98, -5.02, 13.1], [-1.77, -5.46, 13.96], [-4.68, -4.57, 13.96], [-5.82, -2.07, 14.56], [-8.43, -2.95, 14.56], [-3.22, -5.02, 15.42], [-7.12, -2.51, 15.42], [-7.26, -1.14, 16.27], [-6.99, -3.88, 16.27], [-4.23, -3.88, 16.88], [-2.22, -6.15, 16.88], [-5.98, -5.02, 17.74], [-4.37, -2.51, 17.74], [-5.67, -2.95, 18.59], [-0.78, -7.08, 18.59], [-7.43, -4.57, 19.2], [-6.82, -0.44, 19.2], [-7.12, -2.51, 20.05], [-3.22, -5.02, 20.05], [-1.07, -8.66, 20.92], [-5.38, -1.37, 20.92], [-8.15, -1.35, 21.51], [-6.11, -3.66, 21.53], [-4.39, -2.53, 22.39], [-5.97, -5.02, 22.4], [-1.78, -5.42, 23.27], [-4.67, -4.62, 23.28], [-5.8, -2.21, 23.92], [-8.44, -2.8, 23.91], [-0.03, -0.02, 24.62], [-7.13, -2.48, 24.92], [-6.83, -1.05, 25.71], [-7.45, -3.87, 25.76], [-5.9, -0.33, 48.38], [-1.26, -5.98, 47.98], [-7.11, -2.22, 45.87], [-7.85, 0.92, 45.88], [-5.9, -0.33, 45.92], [-1.26, -5.98, 43.79], [-5.9, -0.33, 43.25], [-1.26, -5.98, 40.84], [-5.89, -0.33, 40.31], [-7.85, 0.92, 38.21], [-7.11, -2.22, 38.21], [-1.26, -5.98, 38.21], [-4.42, -6.6, 36.11], [-1.26, -5.98, 35.58], [-5.9, -0.33, 33.16], [-1.25, -5.98, 32.63], [-7.1, -2.22, 30.62], [-7.86, 0.94, 30.52], [-5.93, -0.34, 30.46], [-1.34, -6.02, 28.42], [-4.45, -6.63, 28.0], [-2.0, -2.84, 48.38], [-5.16, -3.47, 47.98], [-3.21, -4.73, 45.87], [-3.95, -1.59, 45.88], [-2.0, -2.84, 45.92], [-5.16, -3.47, 43.79], [-2.0, -2.84, 43.25], [-5.16, -3.47, 40.84], [-1.99, -2.84, 40.31], [-3.95, -1.59, 38.21], [-3.21, -4.72, 38.21], [-5.16, -3.47, 38.21], [-8.32, -4.1, 36.11], [-5.16, -3.47, 35.58], [-2.0, -2.84, 33.16], [-5.15, -3.47, 32.63], [-3.2, -4.72, 30.51], [-3.92, -1.58, 30.49], [-1.98, -2.84, 30.56], [-5.07, -3.46, 28.38], [-8.21, -4.04, 28.07], [-8.32, -4.09, 48.38], [-2.74, 0.29, 47.98], [-0.79, -0.96, 45.87], [-2.47, -7.86, 45.88], [-8.32, -4.1, 45.92], [-2.74, 0.29, 43.79], [-8.31, -4.1, 43.25], [-2.74, 0.29, 40.84], [-8.31, -4.1, 40.31], [-2.46, -7.86, 38.21], [-0.79, -0.96, 38.21], [-2.74, 0.29, 38.21], [-5.9, -0.34, 36.11], [-2.74, 0.29, 35.58], [-8.31, -4.1, 33.16], [-2.74, 0.29, 32.63], [-0.8, -0.95, 30.53], [-2.47, -7.86, 30.55], [-8.28, -4.1, 30.54], [-2.67, 0.32, 28.52], [-6.08, -0.43, 28.03], [-4.42, -6.6, 48.38], [-6.64, 2.8, 47.98], [-4.69, 1.54, 45.87], [-6.37, -5.35, 45.88], [-4.42, -6.6, 45.92], [-6.64, 2.8, 43.79], [-4.41, -6.6, 43.25], [-6.64, 2.8, 40.84], [-4.41, -6.6, 40.31], [-6.36, -5.35, 38.21], [-4.69, 1.55, 38.21], [-6.64, 2.8, 38.21], [-2.0, -2.84, 36.11], [-6.64, 2.8, 35.58], [-4.41, -6.6, 33.16], [-6.64, 2.8, 32.63], [-4.67, 1.52, 30.51], [-6.35, -5.37, 30.55], [-4.43, -6.6, 30.56], [-6.65, 2.8, 28.32], [-1.95, -2.78, 27.9]], "largest_force_eV_per_A": 0.041}, "run_times": ["structure search with the learned potential PET-MAD and D3 (228 atoms): 843 s on 16 vCPUs (AMD EPYC).", "r²SCAN+rVV10 potentials and edges of a bulk crystal in our DFT code, 2 runs (7 to 12 atoms): 5 to 7 s each on 16 vCPUs (AMD EPYC).", "HSE06 band edges of a bulk crystal in our DFT code, 2 runs (7 to 12 atoms): 9 to 29 s each on 16 vCPUs (AMD EPYC, Intel Xeon).", "r²SCAN+rVV10 relaxation of a slab in our DFT code, 3 runs (84 to 228 atoms): 93 to 1,860 s each on 16 vCPUs (Intel Xeon).", "r²SCAN+rVV10 single point of a slab in our DFT code (228 atoms): 406 s on 60 vCPUs (Intel Xeon).", "r²SCAN+rVV10 single point of a slab in our DFT code, 2 runs (84 to 144 atoms): 312 to 395 s each on 16 vCPUs (Intel Xeon)."]}